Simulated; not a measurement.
{"material": "NiBi", "structure_type": "space group P6_3/mmc", "space_group": "P6_3/mmc (194)", "method": "Plane-wave PAW DFT, on a perfect, fully ordered crystal. r²SCAN, PBEsol and RPBE each relaxed it at 0 K within its space group, and searched its primitive cell for a lower electronic or magnetic state. Each keeps its own lattice. The main method is r²SCAN, whose lattice and moments any further method takes, with no such search. Spin–orbit coupling is left out unless it's named. The values are thermal means at 295 K over the interpolated bands' Fermi surface, of both spins. ρλ is the resistivity times the mean free path if every state has the same path, and at equal specularity and reflection a lower one usually means that walls and grain boundaries cost less. Its mean is that of the mean conductivity. The ballistic conductance is per area of the named plane. Sheets are counted in the double-zone scheme where the space group sticks bands together. A separate HSE06 run did search for a lower state, and the doubts give its result. These values have no lab check of their own.", "conventional_cell_by_method": {"r²SCAN": {"a_A": 4.1171, "c_A": 5.2414}, "PBEsol": {"a_A": 4.1075, "c_A": 5.1647}, "RPBE": {"a_A": 4.2235, "c_A": 5.3052}}, "primitive_cell_in_r²SCAN": {"vectors_A": [[4.1171, 0.0, 0.0], [-2.0585, 3.5655, 0.0], [0.0, 0.0, 5.2414]], "fractional_sites": [["Ni", 0.0, 0.0, 0.0], ["Ni", 0.0, 0.0, 0.5], ["Bi", 0.3333, 0.6667, 0.25], ["Bi", 0.6667, 0.3333, 0.75]]}, "by_method": {"r²SCAN": {"rho_lambda_1e-16_ohm_m2": {"along a": 8.43, "along c": 10.6, "mean": 9.04}, "ballistic_conductance_1e15_S_m2": {"(0001)": 0.793, "(10-10)": 0.86, "(11-20)": 0.882, "(10-11)": 0.829, "mean over all planes": 0.829}, "area_of_both_spins_per_A2": 33.8, "mean_speed_1e5_m_s": 7.6, "states_per_eV_and_atom": 0.657}, "PBEsol": {"rho_lambda_1e-16_ohm_m2": {"along a": 7.96, "along c": 10.9, "mean": 8.74}, "ballistic_conductance_1e15_S_m2": {"(0001)": 0.785, "(10-10)": 0.903, "(11-20)": 0.925, "(10-11)": 0.859, "mean over all planes": 0.858}, "area_of_both_spins_per_A2": 35.0, "mean_speed_1e5_m_s": 7.48, "states_per_eV_and_atom": 0.666}, "RPBE": {"rho_lambda_1e-16_ohm_m2": {"along a": 8.26, "along c": 11.6, "mean": 9.13}, "ballistic_conductance_1e15_S_m2": {"(0001)": 0.745, "(10-10)": 0.87, "(11-20)": 0.89, "(10-11)": 0.823, "mean over all planes": 0.822}, "area_of_both_spins_per_A2": 33.5, "mean_speed_1e5_m_s": 7.06, "states_per_eV_and_atom": 0.729}, "r²SCAN with spin–orbit coupling": {"rho_lambda_1e-16_ohm_m2": {"along a": 9.41, "along c": 11.6, "mean": 10.1}, "ballistic_conductance_1e15_S_m2": {"(0001)": 0.711, "(10-10)": 0.772, "(11-20)": 0.79, "(10-11)": 0.748, "mean over all planes": 0.746}, "area_of_both_spins_per_A2": 30.4, "mean_speed_1e5_m_s": 6.57, "states_per_eV_and_atom": 0.703}, "LAK": {"rho_lambda_1e-16_ohm_m2": {"along a": 8.77, "along c": 10.3, "mean": 9.22}, "ballistic_conductance_1e15_S_m2": {"(0001)": 0.804, "(10-10)": 0.834, "(11-20)": 0.855, "(10-11)": 0.812, "mean over all planes": 0.813}, "area_of_both_spins_per_A2": 33.2, "mean_speed_1e5_m_s": 7.56, "states_per_eV_and_atom": 0.643}, "TASK": {"rho_lambda_1e-16_ohm_m2": {"along a": 8.41, "along c": 10.5, "mean": 9.01}, "ballistic_conductance_1e15_S_m2": {"(0001)": 0.797, "(10-10)": 0.863, "(11-20)": 0.885, "(10-11)": 0.833, "mean over all planes": 0.833}, "area_of_both_spins_per_A2": 33.9, "mean_speed_1e5_m_s": 7.95, "states_per_eV_and_atom": 0.628}, "HSE06": {"rho_lambda_1e-16_ohm_m2": {"along a": 8.99, "along c": 10.8, "mean": 9.52}, "ballistic_conductance_1e15_S_m2": {"(0001)": 0.777, "(10-10)": 0.809, "(11-20)": 0.834, "(10-11)": 0.787, "mean over all planes": 0.788}, "area_of_both_spins_per_A2": 32.1, "mean_speed_1e5_m_s": 10.2, "states_per_eV_and_atom": 0.404}}, "mean_rho_lambda": {"range_across_methods_as_percent_of_their_mean": 14.0, "over_copper's_in_the_same_functional": {"r²SCAN": 1.38, "PBEsol": 1.34, "RPBE": 1.32, "r²SCAN with spin–orbit coupling": 1.53, "LAK": 1.4, "TASK": 1.37, "HSE06": 1.45}}, "sheets_in_r²SCAN_at_0_K_with_at_least_1_percent_of_the_area": [{"copies": 1, "form": "open", "percent_of_the_area": 61.0, "mean_speed_1e5_m_s": 8.37}, {"copies": 1, "form": "closed, around holes", "percent_of_the_area": 12.0, "mean_speed_1e5_m_s": 5.9}, {"copies": 3, "form": "closed, around electrons", "percent_of_the_area": 24.0, "mean_speed_1e5_m_s": 6.41}, {"copies": 1, "form": "closed, around holes", "percent_of_the_area": 2.4, "mean_speed_1e5_m_s": 7.37}], "percent_of_the_projected_states_within_0.1_eV_of_the_Fermi_level_in_r²SCAN": {"Ni s": 3, "Ni p": 2, "Ni d": 59, "Bi s": 5, "Bi p": 31}, "notes_on_the_results": {"doubts": ["In HSE06 the program warned of a possible lower state, with a gap or unpaired spins, though true metals can get that warning too. A search of the primitive cell found none."]}, "run_times": ["r²SCAN relaxation of the crystal, with a search for lower electronic states, in the DFT code (4 atoms): 31 s on 32 vCPUs (AMD EPYC).", "PBEsol relaxation of the crystal, with a search for lower electronic states, in the DFT code (4 atoms): 36 s on 32 vCPUs (Intel Xeon).", "RPBE relaxation of the crystal, with a search for lower electronic states, in the DFT code (4 atoms): 24 s on 32 vCPUs (AMD EPYC).", "r²SCAN Fermi surface, in the DFT code (4 atoms): 21 s on 16 vCPUs (Intel Xeon).", "PBEsol Fermi surface, in the DFT code (4 atoms): 9 s on 16 vCPUs (AMD EPYC 9755).", "RPBE Fermi surface, in the DFT code (4 atoms): 9 s on 16 vCPUs (Intel Xeon).", "r²SCAN with spin–orbit coupling Fermi surface, in the DFT code (4 atoms): 78 s on 16 vCPUs (Intel Xeon).", "LAK Fermi surface, in the DFT code (4 atoms): 13 s on 16 vCPUs (Intel Xeon 6975P-C).", "TASK Fermi surface, in the DFT code (4 atoms): 10 s on 16 vCPUs (AMD EPYC).", "HSE06 Fermi surface, in the DFT code (4 atoms): 29 s on 16 vCPUs (Intel Xeon).", "HSE06 Fermi surface after a search for lower electronic states, in the DFT code (4 atoms): 212 s on 16 vCPUs (AMD EPYC)."]}